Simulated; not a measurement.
{"formula": "TiNiIr", "space_group": "P6_3/mmc", "property": "plasma frequency and Fermi velocity", "method": {"name": "r²SCAN", "program": "The DFT code and BoltzTraP2 26.3.1", "known_error": "In our tests on 28 metals, its plasma frequencies missed the measured ones by 13% in the median and were mostly too high, most of all in the magnets Fe and FeSn, at 1.7 and 2.6 times the measured."}, "notes": ["BoltzTraP2 interpolated the bands from 1248 irreducible k-points. The sums over the Fermi surface are at 300 K, without spin–orbit coupling. The plasma frequency is Drude's, unscreened. All electrons are taken to have one mean free path λ, which isn't calculated. Correlations that make electrons heavier are left out."], "structure": {"cell": {"a": 4.145, "c": 5.309}, "sites": [["Ti", "2c", "1/3", "2/3", 0.25], ["Ni", "2d", "1/3", "2/3", 0.75], ["Ir", "2a", 0, 0, 0]], "relaxed_in": "r²SCAN", "starting_structure": "a guess, made by putting other elements into another crystal's structure, and relaxing or resizing it with learned potentials"}, "values": {"plasma_frequency_eV": 4.13, "rms_fermi_velocity_1e5_m_per_s": 3.65, "resistivity_times_mean_free_path_1e-16_ohm_m2": 11.7, "lowest_plasma_frequency_eV": 3.91, "highest_plasma_frequency_eV": 4.54, "resistivity_times_mean_free_path_along_best_axis_1e-16_ohm_m2": 9.9, "resistivity_times_mean_free_path_along_worst_axis_1e-16_ohm_m2": 12.9}, "ground_state": {"method": "r²SCAN", "program": "dft", "energy_above_hull_meV_per_atom": 0, "magnetic_order": "none"}, "notes_on_the_results": {"notes": ["The plasma frequency is 3.91 eV in the ab plane and 4.54 along c, with a root mean square of 4.13. On their own k-mesh, these sums have 0.64 states per eV and atom at the Fermi level.", "The resistivity times λ is 12.9 × 10⁻¹⁶ Ω m² in the ab plane and 9.90 along c, with a harmonic mean of 11.7."]}, "run_times": {"this_property": ["r²SCAN single point with band energies, 5 runs (6 atoms, 800 k-points): from 10 s (bands at 80 k-points) to 21 s (bands at 320 k-points) on 4 vCPUs (AMD EPYC), summing to 85 s.", "r²SCAN single point with band energies, 2 runs (6 atoms, 800 k-points): 8 s (bands at 468 k-points) and 16 s (bands at 1,248 k-points) on 16 vCPUs.", "BoltzTraP2, band interpolation and Boltzmann transport, 4 runs (6 atoms, 5 bands): from 4 s (80 irreducible k-points) to 21 s (1,248 irreducible k-points) on 4 vCPUs (AMD EPYC), summing to 38 s.", "Together these used 15 vCPU-minutes."]}}